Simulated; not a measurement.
{"material": "P6₃/mmc WSe₂(0001) on I-42m Cu₂CdGeTe₄(110)", "family": "junctions of semiconductors and insulators", "design": {"substrate": "Cu2CdGeTe4", "film": "WSe2", "fit": 1}, "method": "One abrupt interface between two stoichiometric slabs in vacuum, at 0 K, with the film strained to the substrate. Indices are on the axes of each space group's standard setting. Each crystal was relaxed beforehand in r²SCAN+rVV10 in VASP. The learned potential PET-MAD ranked its faces and endings, and with D3 chose the arrangement, and but for magnetic metals and some other magnets set the film's thinning and inner displacements and each slab's far face, which DFT holds as they are. r²SCAN+rVV10 in our DFT code (PAW, 480 eV, dipole correction) relaxed up to 6 Å on each side of the interface, and the same atoms of each slab alone, for up to three pairs of endings. The values are those of the pair with the highest work of separation less the cost of its two cuts, which is the potential's less what the bare slabs gain in DFT. Band edges are those of the unstrained bulk crystals in HSE06, plus any spin–orbit shift from r²SCAN in VASP, lined up by the atoms' potentials in each slab's middle, and followed to the interface along any field there.", "check_against_measurements": {"summary": "The valence offsets were compared with published measurements on 103 pairs, whatever face was measured, and the conduction offsets on 40, many of them derived from measured gaps. They were 0.91 and 0.93 eV off (root mean square). Half of the valence offsets were within 0.38 eV, but 19 missed by over 1 eV, and the worst by 3.9 eV. Sorted afterwards, those with a face that is said to be made neutral by a partly filled plane, or with a warning of a field, did no better than predicting no change, and those with a gap of over 6 eV were about 1.2 eV off. The work and the dipole are unchecked. About a fifth of the library was added after this comparison: most of its magnets, ordered alloys and semimetals, every crystal of over 24 atoms, and those with Pr, Nd or a noble gas.", "properties": {"valence offset": {"bar": "missed, with a mean error in a change of 0.92 eV, against a bar of 0.35 and 1.76 for predicting no change", "least_change_taken_as_resolved": "0.95 eV"}, "conduction offset": {"bar": "missed, with a mean error in a change of 0.70 eV, against a bar of 0.35 and 1.42 for predicting no change", "least_change_taken_as_resolved": "0.95 eV"}}}, "known_limit": "Our DFT code often warns that a k-mesh, which is shifted off Γ, lacks the crystal's symmetry. For 107 bulk crystals with that warning, the HSE06 gaps were within 0.1 eV of VASP's. Its effect on the slabs is untested.", "warnings": ["Spin–orbit coupling may close or invert Cu₂CdGeTe₄'s gap, which these edges don't allow for, so they may be out by a few tenths of an eV.", "Nothing tests how far the two crystals would react in time, or whether this interface could be grown. Other faces, endings or oxygen contents can give very different values."], "caution": "Some of these results are doubtful; see the notes after them.", "substrate": {"formula": "Cu2CdGeTe4", "space_group": "I-42m", "lattice_lengths_A": [6.153, 6.153, 11.938], "face": "(110)", "cells_in_the_ending": 1, "outer_planes_before_relaxing": "CuTe, CdGeTe₂ at 2.2 Å (the cut goes through a plane of Cu₂Te₂, and leaves it partly filled, with CuTe)", "on_the_relaxed_bare_face": "each element's outermost atom lies at a depth of 0.0 Å for Te, 0.8 Å for Cu, 2.2 Å for Ge and 2.8 Å for Cd", "hse06_gap_eV": 0.53, "r2scan_rvv10_gap_without_spin_orbit_coupling_eV": 0.16, "spin_orbit_coupling_included": true, "bare_ionisation_energy_eV": 5.18, "bare_electron_affinity_eV": 4.65}, "film": {"formula": "WSe2", "space_group": "P6_3/mmc", "lattice_lengths_A": [3.299, 3.299, 13.083], "face": "(0001)", "cells_in_the_ending": 1, "outer_planes_before_relaxing": "Se, W at 1.7 Å", "on_the_relaxed_bare_face": "each element's outermost atom lies at a depth of 0.0 Å for Se and 1.7 Å for W", "note": "The lattice lengths are the unstrained crystal's, and the bare levels the strained film's.", "hse06_gap_eV": 1.42, "r2scan_rvv10_gap_without_spin_orbit_coupling_eV": 1.12, "spin_orbit_coupling_included": true, "bare_ionisation_energy_eV": 5.12, "bare_electron_affinity_eV": 3.7}, "fit": "11 cells of WSe₂(0001) on 2 of Cu₂CdGeTe₄(110), with [5-4-10] along [1-10], in 103.9 Å² and 228 atoms; the film is strained by +2.8% and −2.5% in the plane and +0.3% along its normal", "values": {"valence_offset_eV": -0.53, "conduction_offset_eV": 0.36, "work_of_separation_J_per_m2": 0.22, "shortest_distance_across_A": 2.47, "interface_dipole_eV": -0.59, "alignment": "straddling (type I), with the lower conduction edge in Cu₂CdGeTe₄ and the higher valence edge in Cu₂CdGeTe₄"}, "standard_errors": {}, "definitions": {"valence_offset_eV": "The film's valence edge less the substrate's.", "conduction_offset_eV": "The film's conduction edge less the substrate's.", "work_of_separation_J_per_m2": "The energy to part the interface into two relaxed slabs, with the film still strained.", "shortest_distance_across_A": "The shortest distance between an atom of the substrate and one of the film.", "interface_dipole_eV": "How far joining raises the film's levels against the substrate's, from where a common vacuum level puts them."}, "search": ["the learned potential PET-MAD, with D3's dispersion, relaxed 32 placings, and has a work of separation of 0.26 J/m² for this one", "Cu₂CdGeTe₄ ends, before relaxing and in one cell of its face, in CuTe, CdGeTe₂ at 2.2 Å (the cut goes through a plane of Cu₂Te₂, and leaves it partly filled, with CuTe)", "WSe₂ ends, before relaxing and in one cell of its face, in Se, W at 1.7 Å"], "other_endings": [], "bonding": "shortest distance across 2.47 Å (Se–Cu, the film's atom first); contacts within 1.17 times their covalent radii and 0.7 Å of both atoms' shortest: Se–Cu 1.9 per nm² at 2.47–2.52 Å", "structure": {"cell_A": [[5.125, 7.032, 0.0], [-9.647, 7.032, 0.0], [0.0, 0.0, 64.8]], "symbols": "Cu Te Cd Ge Te Te Te Cu Cu Te Cd Ge Te Te Te Cu Cu Te Cd Ge Te Te Te Cu Cu Te Cd Ge Te Te Te Cu Cu Te Cd Ge Te Te Te Cu Cu Te Cd Ge Te Te Te Cu Cu Te Cd Ge Te Te Te Cu Cu Te Cd Ge Te Te Te Cu Cu Te Cd Ge Te Te Te Cu Cu Te Cd Ge Te Te Te Cu Cu Te Cd Ge Te Te Te Cu Cu Te Cd Ge Te Te Te Cu Se W Se Se W Se Se W Se Se W Se Se W Se Se W Se Se W Se Se W Se Se W Se Se W Se Se W Se Se W Se Se W Se Se W Se Se W Se Se W Se Se W Se Se W Se Se W Se Se W Se Se W Se Se W Se Se W Se Se W Se Se W Se Se W Se Se W Se Se W Se Se W Se Se W Se Se W Se Se W Se Se W Se Se W Se Se W Se Se W Se Se W Se Se W Se Se W Se Se W Se Se W Se Se W Se Se W Se Se W Se", "substrate_atoms": 96, "positions_from_the_learned_potential_A": [[2.07, 7.64, 7.37], [-3.09, 8.11, 6.57], [-6.55, 10.47, 9.41], [-2.29, 7.03, 8.73], [-7.11, 7.77, 8.99], [-4.15, 11.47, 8.53], [-3.51, 8.02, 10.87], [-1.27, 3.59, 10.87], [1.56, 7.01, 11.09], [1.21, 4.49, 11.16], [-2.26, 7.03, 13.19], [-7.08, 10.55, 13.19], [-4.55, 11.24, 13.19], [-6.96, 7.92, 13.19], [1.23, 4.48, 15.24], [1.43, 7.03, 15.36], [-1.13, 3.52, 15.36], [-3.59, 8.0, 15.49], [-7.08, 10.55, 17.54], [-2.26, 7.03, 17.54], [-7.11, 7.72, 17.54], [-4.4, 11.44, 17.54], [-3.59, 8.0, 19.59], [-1.13, 3.52, 19.71], [1.43, 7.03, 19.71], [1.23, 4.48, 19.84], [-2.26, 7.03, 21.89], [-7.08, 10.55, 21.89], [-4.55, 11.24, 21.89], [-6.96, 7.92, 21.89], [1.23, 4.48, 23.94], [1.43, 7.03, 24.06], [-1.13, 3.52, 24.06], [-3.59, 8.0, 24.19], [-7.08, 10.55, 26.24], [-2.26, 7.03, 26.24], [-7.11, 7.72, 26.24], [-4.4, 11.44, 26.24], [-3.59, 8.01, 28.31], [-1.04, 3.53, 28.41], [1.32, 7.14, 28.54], [1.3, 4.55, 28.45], [-9.15, 6.79, 30.06], [2.45, 3.5, 30.56], [-4.55, 11.16, 30.76], [-6.78, 7.93, 30.93], [1.34, 5.05, 32.31], [-2.98, 11.15, 32.74], [-5.31, 7.64, 7.37], [-0.83, 1.07, 6.57], [-4.29, 3.44, 9.41], [5.1, 7.03, 8.73], [0.28, 7.77, 8.99], [-1.89, 4.44, 8.53], [-1.25, 0.99, 10.87], [-3.53, 10.62, 10.87], [-5.83, 7.01, 11.09], [-1.05, 11.52, 11.16], [-9.65, 7.03, 13.19], [-4.82, 3.52, 13.19], [-2.29, 4.21, 13.19], [0.42, 7.92, 13.19], [-1.03, 11.52, 15.24], [-5.95, 7.03, 15.36], [-3.39, 10.55, 15.36], [-1.33, 0.97, 15.49], [-4.82, 3.52, 17.54], [-4.52, 14.06, 17.54], [0.28, 7.72, 17.54], [-2.14, 4.41, 17.54], [-1.33, 0.97, 19.59], [-3.39, 10.55, 19.71], [-5.95, 7.03, 19.71], [-1.03, 11.52, 19.84], [-4.52, 14.06, 21.89], [-4.82, 3.52, 21.89], [-2.29, 4.21, 21.89], [0.42, 7.92, 21.89], [-1.03, 11.52, 23.94], [-5.95, 7.03, 24.06], [-3.39, 10.55, 24.06], [3.8, 8.0, 24.19], [0.3, 10.55, 26.24], [-4.52, 14.06, 26.24], [0.28, 7.72, 26.24], [-2.14, 4.41, 26.24], [-1.31, 0.97, 28.31], [-3.4, 10.6, 28.48], [-6.08, 7.16, 28.56], [-6.17, 4.57, 28.38], [-1.78, 6.79, 30.04], [0.25, 10.51, 30.37], [-2.27, 4.1, 30.61], [0.59, 7.93, 30.89], [-5.84, 4.96, 32.19], [-1.07, 4.44, 32.8], [-4.01, 4.39, 58.23], [-0.81, 11.21, 56.57], [-4.01, 4.39, 54.91], [-0.78, 11.21, 51.58], [-3.97, 4.38, 49.92], [-0.78, 11.21, 48.25], [-3.97, 4.38, 45.02], [-0.78, 11.2, 43.36], [-3.97, 4.38, 41.69], [-5.13, 5.88, 38.47], [-3.19, 6.1, 36.8], [-5.14, 5.91, 35.19], [1.47, 8.22, 58.23], [-0.45, 8.01, 56.57], [1.47, 8.22, 54.91], [-0.42, 8.01, 51.58], [1.51, 8.22, 49.92], [-0.42, 8.01, 48.25], [1.51, 8.22, 45.02], [-0.42, 8.01, 43.36], [1.51, 8.22, 41.69], [0.35, 9.73, 38.46], [-2.85, 2.89, 36.79], [0.33, 9.72, 35.13], [-1.27, 6.3, 58.23], [-3.2, 6.09, 56.57], [-1.27, 6.3, 54.91], [-3.16, 6.09, 51.58], [-1.23, 6.3, 49.92], [-3.16, 6.09, 48.25], [-1.23, 6.3, 45.02], [-3.16, 6.09, 43.36], [-1.23, 6.3, 41.69], [-2.4, 7.79, 38.47], [-0.48, 8.02, 36.82], [-2.4, 7.81, 35.14], [4.57, 6.94, 58.23], [2.64, 6.73, 56.57], [4.57, 6.94, 54.91], [2.68, 6.73, 51.58], [4.61, 6.94, 49.92], [2.68, 6.73, 48.25], [4.61, 6.94, 45.02], [2.68, 6.73, 43.36], [4.61, 6.94, 41.69], [-1.71, 1.41, 38.48], [0.23, 1.6, 36.84], [-1.68, 1.39, 35.14], [1.83, 5.02, 58.23], [-0.1, 4.81, 56.57], [1.83, 5.02, 54.91], [-0.07, 4.81, 51.58], [1.87, 5.02, 49.92], [-0.06, 4.81, 48.25], [1.87, 5.02, 45.02], [-0.06, 4.81, 43.36], [1.87, 5.02, 41.69], [0.69, 6.52, 38.47], [2.63, 6.73, 36.82], [0.7, 6.54, 35.17], [-0.91, 3.11, 58.23], [-2.84, 2.9, 56.57], [-0.91, 3.11, 54.91], [-2.81, 2.9, 51.58], [-0.88, 3.11, 49.92], [-2.81, 2.9, 48.25], [-0.87, 3.1, 45.02], [-2.81, 2.89, 43.36], [-0.88, 3.1, 41.69], [-2.04, 4.59, 38.46], [-0.11, 4.81, 36.82], [-2.01, 4.6, 35.12], [-7.1, 5.66, 58.23], [-3.91, 12.49, 56.57], [-7.1, 5.66, 54.91], [-3.88, 12.48, 51.58], [-7.07, 5.66, 49.92], [-3.87, 12.48, 48.25], [-7.07, 5.66, 45.02], [-3.87, 12.48, 43.36], [-7.07, 5.66, 41.69], [-8.25, 7.15, 38.5], [-6.32, 7.38, 36.84], [-8.25, 7.15, 35.16], [-4.72, 10.78, 58.23], [-6.65, 10.57, 56.57], [-4.72, 10.78, 54.91], [-6.62, 10.57, 51.58], [-4.68, 10.78, 49.92], [-6.62, 10.57, 48.25], [-4.68, 10.78, 45.02], [-6.61, 10.57, 43.36], [-4.68, 10.78, 41.69], [3.78, 5.24, 38.49], [-3.94, 12.49, 36.83], [3.79, 5.23, 35.16], [-7.46, 8.86, 58.23], [0.26, 1.62, 56.57], [-7.46, 8.86, 54.91], [0.29, 1.62, 51.58], [-7.43, 8.86, 49.92], [0.29, 1.62, 48.25], [-7.42, 8.86, 45.02], [0.29, 1.62, 43.36], [-7.43, 8.86, 41.69], [1.05, 3.32, 38.49], [-6.67, 10.56, 36.83], [1.06, 3.29, 35.19], [-1.62, 9.5, 58.23], [-3.55, 9.29, 56.57], [-1.62, 9.5, 54.91], [-3.52, 9.29, 51.58], [-1.59, 9.5, 49.92], [-3.52, 9.29, 48.25], [-1.59, 9.5, 45.02], [-3.52, 9.29, 43.36], [-1.59, 9.5, 41.69], [-2.76, 10.99, 38.47], [-0.83, 11.21, 36.8], [-2.79, 10.99, 35.17], [-4.36, 7.58, 58.23], [-6.29, 7.37, 56.57], [-4.36, 7.58, 54.91], [-6.26, 7.37, 51.58], [-4.33, 7.58, 49.92], [-6.26, 7.37, 48.25], [-4.33, 7.58, 45.02], [-6.26, 7.37, 43.36], [-4.33, 7.58, 41.69], [-5.5, 9.08, 38.49], [-3.59, 9.27, 36.82], [-5.51, 9.07, 35.15]], "relaxed_positions_A": [[2.07, 7.64, 7.37], [-3.09, 8.11, 6.57], [-6.55, 10.47, 9.41], [-2.29, 7.03, 8.73], [-7.11, 7.77, 8.99], [-4.15, 11.47, 8.53], [-3.51, 8.02, 10.87], [-1.27, 3.59, 10.87], [1.56, 7.01, 11.09], [1.21, 4.49, 11.16], [-2.26, 7.03, 13.19], [-7.08, 10.55, 13.19], [-4.55, 11.24, 13.19], [-6.96, 7.92, 13.19], [1.23, 4.48, 15.24], [1.43, 7.03, 15.36], [-1.13, 3.52, 15.36], [-3.59, 8.0, 15.49], [-7.08, 10.55, 17.54], [-2.26, 7.03, 17.54], [-7.11, 7.72, 17.54], [-4.4, 11.44, 17.54], [-3.59, 8.0, 19.59], [-1.13, 3.52, 19.71], [1.43, 7.03, 19.71], [1.23, 4.48, 19.84], [-2.26, 7.03, 21.89], [-7.08, 10.55, 21.89], [-4.55, 11.24, 21.89], [-6.96, 7.92, 21.89], [1.23, 4.48, 23.94], [1.43, 7.03, 24.06], [-1.13, 3.52, 24.06], [-3.59, 8.0, 24.19], [-7.08, 10.55, 26.24], [-2.26, 7.03, 26.24], [-7.11, 7.72, 26.24], [-4.4, 11.44, 26.24], [-3.61, 8.02, 28.31], [-1.06, 3.53, 28.41], [1.34, 7.11, 28.52], [1.28, 4.54, 28.44], [-9.18, 6.79, 30.09], [2.44, 3.52, 30.56], [-4.56, 11.16, 30.76], [-6.81, 7.95, 30.9], [1.34, 5.04, 32.34], [-2.97, 11.16, 32.71], [-5.31, 7.64, 7.37], [-0.83, 1.07, 6.57], [-4.29, 3.44, 9.41], [5.1, 7.03, 8.73], [0.28, 7.77, 8.99], [-1.89, 4.44, 8.53], [-1.25, 0.99, 10.87], [-3.53, 10.62, 10.87], [-5.83, 7.01, 11.09], [-1.05, 11.52, 11.16], [-9.65, 7.03, 13.19], [-4.82, 3.52, 13.19], [-2.29, 4.21, 13.19], [0.42, 7.92, 13.19], [-1.03, 11.52, 15.24], [-5.95, 7.03, 15.36], [-3.39, 10.55, 15.36], [-1.33, 0.97, 15.49], [-4.82, 3.52, 17.54], [-4.52, 14.06, 17.54], [0.28, 7.72, 17.54], [-2.14, 4.41, 17.54], [-1.33, 0.97, 19.59], [-3.39, 10.55, 19.71], [-5.95, 7.03, 19.71], [-1.03, 11.52, 19.84], [-4.52, 14.06, 21.89], [-4.82, 3.52, 21.89], [-2.29, 4.21, 21.89], [0.42, 7.92, 21.89], [-1.03, 11.52, 23.94], [-5.95, 7.03, 24.06], [-3.39, 10.55, 24.06], [3.8, 8.0, 24.19], [0.3, 10.55, 26.24], [-4.52, 14.06, 26.24], [0.28, 7.72, 26.24], [-2.14, 4.41, 26.24], [-1.32, 0.97, 28.31], [-3.42, 10.59, 28.48], [-6.08, 7.14, 28.55], [-6.2, 4.58, 28.37], [-1.83, 6.79, 30.06], [0.22, 10.52, 30.35], [-2.3, 4.1, 30.6], [0.56, 7.94, 30.84], [-5.81, 4.93, 32.23], [-1.07, 4.44, 32.77], [-3.92, 4.4, 58.37], [-0.72, 11.22, 56.71], [-3.92, 4.4, 55.05], [-0.69, 11.22, 51.72], [-3.88, 4.4, 50.06], [-0.69, 11.22, 48.39], [-3.88, 4.4, 45.16], [-0.69, 11.22, 43.5], [-3.88, 4.4, 41.83], [-5.12, 5.87, 38.48], [-3.19, 6.09, 36.81], [-5.14, 5.92, 35.2], [1.56, 8.24, 58.37], [-0.37, 8.03, 56.71], [1.56, 8.24, 55.05], [-0.33, 8.03, 51.72], [1.6, 8.24, 50.06], [-0.33, 8.03, 48.39], [1.6, 8.23, 45.16], [-0.33, 8.03, 43.5], [1.6, 8.24, 41.83], [0.35, 9.72, 38.47], [-2.86, 2.89, 36.79], [0.33, 9.71, 35.13], [-1.18, 6.32, 58.37], [-3.11, 6.11, 56.71], [-1.18, 6.32, 55.05], [-3.07, 6.11, 51.72], [-1.14, 6.32, 50.06], [-3.07, 6.11, 48.39], [-1.14, 6.32, 45.16], [-3.07, 6.11, 43.5], [-1.14, 6.32, 41.83], [-2.4, 7.79, 38.49], [-0.48, 8.02, 36.83], [-2.4, 7.8, 35.14], [4.66, 6.96, 58.37], [2.73, 6.75, 56.71], [4.66, 6.96, 55.05], [2.76, 6.75, 51.72], [4.69, 6.96, 50.06], [2.76, 6.75, 48.39], [4.7, 6.96, 45.16], [2.76, 6.75, 43.5], [4.7, 6.96, 41.83], [-1.71, 1.41, 38.49], [0.23, 1.6, 36.86], [-1.67, 1.39, 35.15], [1.92, 5.04, 58.37], [-0.01, 4.83, 56.71], [1.92, 5.04, 55.05], [0.02, 4.83, 51.72], [1.95, 5.04, 50.06], [0.02, 4.83, 48.39], [1.96, 5.04, 45.16], [0.02, 4.83, 43.5], [1.95, 5.04, 41.83], [0.69, 6.52, 38.49], [2.62, 6.72, 36.83], [0.69, 6.53, 35.18], [-0.82, 3.12, 58.37], [-2.75, 2.91, 56.71], [-0.82, 3.12, 55.05], [-2.72, 2.91, 51.72], [-0.79, 3.12, 50.06], [-2.72, 2.91, 48.39], [-0.79, 3.12, 45.16], [-2.72, 2.91, 43.5], [-0.79, 3.12, 41.83], [-2.04, 4.59, 38.46], [-0.1, 4.8, 36.82], [-2.0, 4.59, 35.11], [-7.02, 5.68, 58.37], [-3.82, 12.5, 56.71], [-7.02, 5.68, 55.05], [-3.79, 12.5, 51.72], [-6.98, 5.68, 50.06], [-3.79, 12.5, 48.39], [-6.98, 5.68, 45.16], [-3.79, 12.5, 43.5], [-6.98, 5.68, 41.83], [-8.25, 7.15, 38.52], [-6.32, 7.38, 36.86], [-8.25, 7.15, 35.18], [-4.63, 10.79, 58.37], [-6.56, 10.58, 56.71], [-4.63, 10.79, 55.05], [-6.53, 10.58, 51.72], [-4.6, 10.79, 50.06], [-6.53, 10.58, 48.39], [-4.6, 10.79, 45.16], [-6.53, 10.58, 43.5], [-4.6, 10.79, 41.83], [3.78, 5.24, 38.51], [-3.94, 12.48, 36.85], [3.79, 5.23, 35.17], [-7.37, 8.88, 58.37], [0.35, 1.64, 56.71], [-7.37, 8.88, 55.05], [0.38, 1.63, 51.72], [-7.34, 8.88, 50.06], [0.38, 1.63, 48.39], [-7.34, 8.87, 45.16], [0.38, 1.63, 43.5], [-7.34, 8.87, 41.83], [1.05, 3.32, 38.51], [-6.67, 10.56, 36.85], [1.06, 3.28, 35.2], [-1.53, 9.52, 58.37], [-3.46, 9.31, 56.71], [-1.53, 9.52, 55.05], [-3.43, 9.3, 51.72], [-1.5, 9.51, 50.06], [-3.43, 9.3, 48.39], [-1.5, 9.51, 45.16], [-3.43, 9.3, 43.5], [-1.5, 9.51, 41.83], [-2.75, 10.98, 38.48], [-0.82, 11.2, 36.8], [-2.8, 10.99, 35.17], [-4.27, 7.6, 58.37], [-6.2, 7.39, 56.71], [-4.28, 7.6, 55.05], [-6.17, 7.39, 51.72], [-4.24, 7.6, 50.06], [-6.17, 7.39, 48.39], [-4.24, 7.6, 45.16], [-6.17, 7.39, 43.5], [-4.24, 7.6, 41.83], [-5.49, 9.07, 38.51], [-3.59, 9.27, 36.83], [-5.52, 9.07, 35.17]], "largest_force_eV_per_A": 0.014}, "notes_on_the_results": {"warnings": ["Cu₂CdGeTe₄'s bare levels, and so the dipole, are those of its partly filled plane, and may be far from a real surface's. So may the line-up, where the crystals hardly bond.", "The joined cell has rearranged, moving an atom of Se in WSe₂ by 1.9 Å, and another search could end elsewhere.", "Alone, the slab of WSe₂ has rearranged, moving an atom of W by 1.9 Å, much as in the joined cell. Its bare levels are that slab's, and the work is measured against it."]}, "run_times": ["structure search with the learned potential PET-MAD and D3 (228 atoms): 287 s on 16 vCPUs (AMD EPYC).", "r²SCAN+rVV10 potentials and edges of a bulk crystal in our DFT code, 2 runs (6 to 8 atoms): 6 to 7 s each on 16 vCPUs (AMD EPYC).", "HSE06 band edges of a bulk crystal in our DFT code, 2 runs (6 to 8 atoms): 15 to 37 s each on 16 vCPUs (AMD EPYC).", "r²SCAN+rVV10 relaxation of a slab in our DFT code, 3 runs (96 to 228 atoms): 120 to 3,041 s each on 16 vCPUs (AMD EPYC, Intel Xeon).", "r²SCAN+rVV10 single point of a slab in our DFT code (228 atoms): 991 s on 60 vCPUs (Intel Xeon).", "r²SCAN+rVV10 single point of a slab in our DFT code, 2 runs (96 to 132 atoms): 216 to 415 s each on 16 vCPUs (Intel Xeon)."]}